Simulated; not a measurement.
{"material": "amorphous Al₄₇Y₄₁Si₁₂ oxide", "family": "silicate, aluminate and oxynitride glasses", "design": {"Al": 47, "Mg": 0, "Sr": 0, "La": 0, "Y": 41, "Sc": 0, "Ta": 0, "Ti": 0, "nitrogen": 0}, "nominal_atomic_percent": {"Al": 18.36, "Y": 16.02, "Si": 4.69, "O": 60.94}, "method": "One small cell of this glass, which a learned potential quenched from the melt. r²SCAN in the DFT code relaxed the atoms without spin, in a cell whose volume the potential had set, and HSE06 was run on the result. A gap lies between a cell's highest filled and lowest empty levels at Γ, so tail and defect states count. The formation energy is from the elements' crystals and O₂ and N₂ molecules, with no correction. The quench is many orders of magnitude faster than any real melt's, and the glass has no hydrogen or pores, so a deposited film may be denser or lighter. This composition may crystallise or unmix when it is really melted.", "check_against_measurements": "None of these values has been checked against measurements.", "atoms_in_the_cell": {"Al": 15, "O": 50, "Si": 4, "Y": 13}, "shows_crystalline_order": false, "formation_energy_ev_per_atom": -3.383, "r2scan_gap_ev": 4.057, "hse06_gap_ev": 5.103, "relaxation": {"converged": true, "steps": 6, "energy_change_ev": -0.06, "largest_force_left_ev_per_angstrom": 0.044}, "structure_from_the_learned_potential": {"cubic_cell_side_angstrom": 10.181, "positions_angstrom": {"Al": [[4.021, 1.2, 6.062], [5.768, 6.245, 1.367], [0.707, 1.591, 1.531], [3.99, 5.41, 3.597], [1.722, 6.99, 4.956], [9.802, 8.776, 6.251], [3.314, 10.056, 2.024], [5.707, 1.621, 3.138], [5.399, 10.069, 7.982], [7.646, 6.844, 5.417], [3.443, 7.765, 0.017], [0.936, 1.988, 5.859], [2.595, 9.078, 7.155], [1.741, 9.844, 4.215], [3.665, 3.942, 6.523]], "O": [[3.262, 9.161, 3.504], [2.609, 0.061, 5.734], [3.005, 7.596, 6.004], [8.615, 9.18, 9.495], [2.344, 6.077, 3.599], [3.94, 2.913, 10.104], [0.575, 0.974, 10.047], [5.882, 8.493, 8.602], [6.421, 5.354, 8.176], [3.964, 4.177, 2.363], [6.18, 10.077, 3.123], [9.371, 1.858, 2.25], [3.136, 5.147, 7.613], [7.826, 7.675, 3.873], [9.948, 3.289, 5.69], [3.978, 1.516, 2.199], [9.676, 4.294, 0.754], [0.605, 5.825, 5.77], [8.46, 3.141, 8.887], [8.619, 7.548, 6.674], [7.252, 2.464, 3.971], [0.656, 1.046, 4.402], [7.039, 7.572, 1.243], [9.434, 5.828, 8.847], [4.996, 2.94, 7.217], [3.609, 0.389, 7.971], [1.758, 7.23, 0.408], [8.637, 9.44, 2.071], [0.944, 4.005, 8.773], [4.584, 6.478, 0.115], [8.123, 5.135, 5.339], [9.626, 7.13, 1.832], [6.488, 0.979, 8.894], [6.495, 1.964, 1.466], [5.998, 7.1, 5.827], [9.816, 4.751, 3.448], [8.82, 0.046, 6.123], [2.601, 2.59, 6.258], [4.842, 2.007, 4.674], [4.112, 9.244, 0.74], [0.628, 1.356, 7.44], [1.524, 0.05, 2.092], [0.864, 8.597, 7.492], [0.663, 8.447, 4.722], [3.106, 7.942, 8.488], [5.329, 10.071, 6.212], [4.472, 4.744, 5.167], [1.852, 2.939, 1.495], [6.654, 4.779, 0.988], [5.142, 6.583, 3.004]], "Si": [[9.597, 4.248, 9.31], [9.73, 4.735, 5.06], [3.495, 2.937, 1.48], [8.275, 7.857, 2.329]], "Y": [[5.183, 8.583, 4.441], [0.24, 8.94, 0.54], [2.126, 2.113, 8.789], [1.351, 6.286, 8.066], [8.903, 0.907, 8.303], [7.705, 7.199, 8.714], [0.975, 5.523, 1.844], [8.616, 0.659, 3.928], [8.091, 3.57, 2.128], [4.756, 6.672, 7.59], [6.629, 9.975, 0.724], [6.082, 3.414, 9.368], [6.361, 3.569, 5.606]]}}, "structure_relaxed_by_dft": {"cubic_cell_side_angstrom": 10.181, "positions_angstrom": {"Al": [[4.026, 1.221, 6.068], [5.753, 6.244, 1.367], [0.712, 1.606, 1.518], [3.984, 5.396, 3.592], [1.727, 6.997, 4.943], [9.803, 8.784, 6.262], [3.306, 10.052, 2.032], [5.709, 1.616, 3.111], [5.409, 10.074, 7.972], [7.641, 6.835, 5.437], [3.437, 7.768, 0.027], [0.932, 1.995, 5.857], [2.592, 9.084, 7.174], [1.754, 9.851, 4.249], [3.652, 3.943, 6.517]], "O": [[3.255, 9.174, 3.521], [2.616, 0.064, 5.763], [2.994, 7.58, 6.017], [8.607, 9.2, 9.509], [2.343, 6.083, 3.581], [3.962, 2.922, 10.104], [0.548, 0.992, 10.029], [5.904, 8.508, 8.617], [6.413, 5.361, 8.19], [3.997, 4.154, 2.366], [6.18, 10.073, 3.11], [9.377, 1.839, 2.245], [3.15, 5.13, 7.636], [7.833, 7.652, 3.883], [9.932, 3.285, 5.682], [3.986, 1.507, 2.192], [9.688, 4.262, 0.752], [0.605, 5.826, 5.752], [8.462, 3.165, 8.881], [8.635, 7.54, 6.68], [7.25, 2.46, 3.937], [0.667, 1.049, 4.397], [7.019, 7.583, 1.271], [9.449, 5.838, 8.882], [4.977, 2.896, 7.174], [3.613, 0.391, 7.995], [1.752, 7.238, 0.431], [8.65, 9.423, 2.097], [0.946, 4.003, 8.764], [4.579, 6.487, 0.114], [8.117, 5.129, 5.343], [9.601, 7.12, 1.811], [6.505, 0.995, 8.87], [6.506, 1.96, 1.433], [6.005, 7.126, 5.85], [9.816, 4.75, 3.439], [8.813, 0.049, 6.124], [2.592, 2.598, 6.244], [4.856, 2.011, 4.657], [4.111, 9.247, 0.745], [0.634, 1.363, 7.438], [1.522, 0.063, 2.064], [0.855, 8.603, 7.511], [0.668, 8.461, 4.736], [3.101, 7.931, 8.494], [5.32, 10.073, 6.206], [4.47, 4.753, 5.174], [1.867, 2.94, 1.468], [6.649, 4.786, 0.984], [5.136, 6.573, 3.011]], "Si": [[9.612, 4.255, 9.311], [9.72, 4.734, 5.054], [3.505, 2.925, 1.474], [8.259, 7.849, 2.34]], "Y": [[5.197, 8.584, 4.441], [0.224, 8.945, 0.564], [2.136, 2.102, 8.782], [1.358, 6.277, 8.044], [8.911, 0.923, 8.32], [7.712, 7.193, 8.72], [0.957, 5.523, 1.835], [8.613, 0.66, 3.92], [8.094, 3.559, 2.119], [4.753, 6.674, 7.602], [6.612, 9.961, 0.69], [6.092, 3.412, 9.385], [6.336, 3.549, 5.589]]}}, "run_times": ["a learned potential's quench at 7 K/ps in LAMMPS, 4 melts to a run, 4 runs (402 atoms): 3,063 to 4,642 s each on 4 vCPUs (AMD EPYC).", "a learned potential's quench of 6 small cells in LAMMPS (82 atoms): 174 s on 4 vCPUs (AMD EPYC).", "r²SCAN relaxation, 6 runs (79 to 82 atoms): 22 to 71 s each on 16 vCPUs (AMD EPYC, Intel Xeon).", "r²SCAN single point, 6 runs (79 to 82 atoms): 6 to 9 s each on 16 vCPUs (AMD EPYC, Intel Xeon).", "HSE06 single point, 6 runs (79 to 82 atoms): 18 to 41 s each on 16 vCPUs (AMD EPYC, Intel Xeon)."]}